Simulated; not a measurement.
{"material": "P6/mmm SrAg₅(0001) on Fd-3m Si(111)", "family": "metals on semiconductors and insulators", "design": {"substrate": "Si", "film": "SrAg5", "fit": 1}, "method": "One abrupt interface between two stoichiometric slabs in vacuum, at 0 K, with the film strained to the substrate. Indices are on the axes of each space group's standard setting. Each crystal was relaxed beforehand in r²SCAN+rVV10 in VASP. The learned potential PET-MAD ranked its faces and endings, and with D3 chose the arrangement, and but for magnetic metals and some other magnets set the film's thinning and inner displacements and each slab's far face, which DFT holds as they are. r²SCAN+rVV10 in our DFT code (PAW, 480 eV, dipole correction) relaxed up to 6 Å on each side of the interface, and the same atoms of each slab alone, for up to three pairs of endings. The values are those of the pair with the highest work of separation less the cost of its two cuts, which is the potential's less what the bare slabs gain in DFT. Band edges are those of the unstrained bulk crystals in HSE06, plus any spin–orbit shift from r²SCAN in VASP, lined up by the atoms' potentials in each slab's middle, and followed to the interface along any field there.", "check_against_measurements": {"summary": "The barriers were compared with published measurements on 249 pairs, whatever face was measured and with a pair's two barriers related by its measured gap, and were 0.45 eV off for electrons and 0.53 for holes (root mean square), with the largest misses on wide gaps. Their differences between two substrates under one metal beat predicting none, though for electrons only narrowly without the gaps of over 5 eV, but those between two metals on one substrate didn't: they were 0.44 eV off against 0.38, though 70% of those measured at 0.2 eV or more had the right sign. The works were compared with those of 62 pairs, mostly from liquid drops on ceramics or glass and then raised by 28% (the median by which the solid metals' calculated surface energies exceed their liquids' measured surface tensions), and were 0.76 J/m² too high on average, most of all on nitrides, SiC and diamond, and their differences were worse than predicting none (1.04 against 0.54 J/m²). The dipole is unchecked. Where two metals' barriers were calculated to differ by 0.65 eV or more, the measured difference was typically a third of that, so a ranking of metals is the calculation's, and may not hold in real contacts. The 25 electron barriers that were calculated at 0.6 eV or less, with 1.5 eV or more for holes, were 0.5 eV too low on average. About a fifth of the library was added after this comparison: most of its magnets, ordered alloys and semimetals, every crystal of over 24 atoms, and those with Pr, Nd or a noble gas. Eleven electron barriers with those metals, seven of them Cr's, were then 0.77 eV off, or 0.43 without Cr on BN, which was 2.2 eV too low. Three more were stopped unfinished.", "properties": {"electron barrier": {"bar": "missed, with an error in a change of substrate of 0.63 eV, against a bar of 0.40 and 1.31 for predicting no change", "least_change_taken_as_resolved": "0.65 eV"}, "hole barrier": {"bar": "missed, with an error in a change of substrate of 0.80 eV, against a bar of 0.40 and 1.71 for predicting no change", "least_change_taken_as_resolved": "0.8 eV"}}, "failed": {"a barrier's change between two metals on one substrate": "an error of 0.44 eV, against a bar of 0.40 and 0.38 for predicting no change", "work of separation": "an error in a change of 1.04 J/m², against a bar of 0.45 and 0.54 for predicting no change"}}, "warnings": ["Nothing tests how far the two crystals would react in time, or whether this interface could be grown. Other faces, endings or oxygen contents can give very different values."], "caution": "Some of these results are doubtful; see the notes after them.", "substrate": {"formula": "Si", "space_group": "Fd-3m", "lattice_lengths_A": [5.431, 5.431, 5.431], "face": "(111)", "cells_in_the_ending": 1, "outer_planes_before_relaxing": "Si, Si at 0.8 Å", "hse06_gap_eV": 1.12, "r2scan_rvv10_gap_without_spin_orbit_coupling_eV": 0.72, "spin_orbit_coupling_included": false}, "film": {"formula": "SrAg5", "space_group": "P6/mmm", "lattice_lengths_A": [5.697, 5.697, 4.548], "face": "(0001)", "cells_in_the_ending": 1, "outer_planes_before_relaxing": "SrAg₂, Ag₃ at 2.3 Å", "on_the_relaxed_bare_face": "each element's outermost atom lies at a depth of 0.0 Å for Ag and 0.3 Å for Sr", "note": "The lattice lengths are the unstrained crystal's, and the bare levels the strained film's.", "bare_work_function_eV": 3.63}, "fit": "4 cells of SrAg₅(0001) on 9 of Si(111), with [2-1-10] along [10-1], in 114.9 Å² and 225 atoms; the film is strained by +1.1% and +1.1% in the plane and −0.8% along its normal", "values": {"electron_barrier_eV": 0.67, "hole_barrier_eV": 0.45, "shortest_distance_across_A": 2.41}, "standard_errors": {}, "definitions": {"electron_barrier_eV": "The substrate's conduction edge less the Fermi level.", "hole_barrier_eV": "The Fermi level less the substrate's valence edge.", "shortest_distance_across_A": "The shortest distance between an atom of the substrate and one of the film."}, "search": ["the learned potential PET-MAD, with D3's dispersion, relaxed 32 placings of 2 pairs of endings, and has a work of separation of 2.25 J/m² for this one", "Si ends, before relaxing and in one cell of its face, in Si, Si at 0.8 Å", "SrAg₅ ends, before relaxing and in one cell of its face, in SrAg₂, Ag₃ at 2.3 Å", "the far face of Si, away from the interface, is capped with hydrogen, which the count of atoms includes"], "bonding": "shortest distance across 2.41 Å (Ag–Si, the film's atom first); contacts within 1.17 times their covalent radii and 0.7 Å of both atoms' shortest: Ag–Si 12.2 per nm² at 2.41–2.80 Å, Sr–Si 8.7 per nm² at 3.02–3.45 Å", "structure": {"cell_A": [[11.521, 0.0, 0.0], [-5.76, 9.977, 0.0], [0.0, 0.0, 51.2]], "symbols": "Si Si Si Si Si Si Si Si Si Si Si Si Si Si Si Si H Si Si Si Si Si Si Si Si Si Si Si Si Si Si Si Si H Si Si Si Si Si Si Si Si Si Si Si Si Si Si Si Si H Si Si Si Si Si Si Si Si Si Si Si Si Si Si Si Si H Si Si Si Si Si Si Si Si Si Si Si Si Si Si Si Si H Si Si Si Si Si Si Si Si Si Si Si Si Si Si Si Si H Si Si Si Si Si Si Si Si Si Si Si Si Si Si Si Si H Si Si Si Si Si Si Si Si Si Si Si Si Si Si Si Si H Si Si Si Si Si Si Si Si Si Si Si Si Si Si Si Si H Ag Ag Ag Sr Ag Ag Ag Ag Ag Sr Ag Ag Ag Ag Ag Sr Ag Ag Ag Ag Ag Sr Ag Ag Ag Ag Ag Sr Ag Ag Ag Ag Ag Sr Ag Ag Ag Ag Ag Sr Ag Ag Ag Ag Ag Sr Ag Ag Ag Ag Ag Sr Ag Ag Ag Ag Ag Sr Ag Ag Ag Ag Ag Sr Ag Ag Ag Ag Ag Sr Ag Ag", "substrate_atoms": 153, "positions_from_the_learned_potential_A": [[0.01, 0.0, 8.22], [1.93, 1.11, 8.98], [1.93, 1.11, 11.33], [0.01, 2.22, 12.11], [-0.0, 2.22, 14.45], [0.0, 0.0, 15.24], [0.0, 0.0, 17.59], [1.92, 1.11, 18.37], [1.92, 1.11, 20.73], [0.0, 2.22, 21.51], [0.0, 2.22, 23.86], [0.0, 0.0, 24.64], [5.75, 9.97, 26.98], [1.92, 1.1, 27.71], [1.88, 1.12, 30.03], [-0.01, 2.21, 30.85], [0.01, 0.01, 6.73], [-1.91, 3.33, 8.22], [0.01, 4.44, 8.98], [0.01, 4.44, 11.33], [-1.91, 5.55, 12.11], [-1.92, 5.54, 14.45], [-1.92, 3.33, 15.24], [-1.92, 3.33, 17.59], [-0.0, 4.43, 18.37], [-0.0, 4.43, 20.73], [-1.92, 5.54, 21.51], [-1.92, 5.54, 23.86], [-1.92, 3.33, 24.64], [9.59, 3.32, 26.98], [-0.01, 4.44, 27.71], [-0.01, 4.4, 30.03], [-1.87, 5.47, 31.0], [-1.91, 3.33, 6.73], [-3.83, 6.66, 8.22], [-1.91, 7.76, 8.98], [-1.91, 7.76, 11.33], [-3.83, 8.87, 12.11], [-3.84, 8.87, 14.45], [-3.84, 6.65, 15.24], [-3.84, 6.65, 17.59], [-1.92, 7.76, 18.37], [-1.92, 7.76, 20.73], [-3.84, 8.87, 21.51], [-3.84, 8.87, 23.86], [-3.84, 6.65, 24.64], [7.67, 6.65, 27.01], [-1.94, 7.75, 27.82], [-1.95, 7.74, 30.2], [-3.88, 8.95, 31.0], [-3.83, 6.66, 6.73], [3.85, 0.0, 8.22], [5.77, 1.11, 8.98], [5.77, 1.11, 11.33], [3.85, 2.22, 12.11], [3.84, 2.22, 14.45], [-1.92, 9.98, 15.24], [-1.92, 9.98, 17.59], [5.76, 1.11, 18.37], [5.76, 1.11, 20.73], [3.84, 2.22, 21.51], [3.84, 2.22, 23.86], [3.84, 0.0, 24.64], [-1.91, 9.96, 27.0], [5.75, 1.12, 27.82], [5.75, 1.13, 30.2], [3.74, 2.19, 31.0], [3.85, 0.01, 6.73], [1.93, 3.33, 8.22], [3.85, 4.44, 8.98], [3.85, 4.44, 11.33], [1.93, 5.55, 12.11], [1.92, 5.54, 14.45], [1.92, 3.33, 15.24], [1.92, 3.33, 17.59], [3.84, 4.43, 18.37], [3.84, 4.43, 20.73], [1.92, 5.54, 21.51], [1.92, 5.54, 23.86], [1.92, 3.33, 24.64], [1.92, 3.32, 26.98], [3.83, 4.43, 27.79], [3.81, 4.42, 30.15], [1.84, 5.47, 31.0], [1.93, 3.33, 6.73], [0.01, 6.66, 8.22], [1.93, 7.76, 8.98], [1.93, 7.76, 11.33], [0.01, 8.87, 12.11], [-0.0, 8.87, 14.45], [0.0, 6.65, 15.24], [0.0, 6.65, 17.59], [1.92, 7.76, 18.37], [1.92, 7.76, 20.73], [0.0, 8.87, 21.51], [0.0, 8.87, 23.86], [0.0, 6.65, 24.64], [-0.01, 6.67, 27.0], [1.93, 7.75, 27.82], [1.92, 7.74, 30.2], [-0.01, 8.87, 30.95], [0.01, 6.66, 6.73], [7.69, 0.0, 8.22], [9.61, 1.11, 8.98], [9.61, 1.11, 11.33], [7.69, 2.22, 12.11], [7.68, 2.22, 14.45], [7.68, 0.0, 15.24], [7.68, 0.0, 17.59], [9.6, 1.11, 18.37], [9.6, 1.11, 20.73], [7.68, 2.22, 21.51], [7.68, 2.22, 23.86], [7.68, 0.0, 24.64], [1.89, 9.96, 27.0], [9.58, 1.1, 27.72], [9.61, 1.12, 30.04], [7.75, 2.19, 31.01], [7.69, 0.01, 6.73], [5.77, 3.33, 8.22], [7.69, 4.44, 8.98], [7.69, 4.44, 11.33], [5.77, 5.55, 12.11], [5.76, 5.54, 14.45], [5.76, 3.33, 15.24], [5.76, 3.33, 17.59], [7.68, 4.43, 18.37], [7.68, 4.43, 20.73], [5.76, 5.54, 21.51], [5.76, 5.54, 23.86], [5.76, 3.33, 24.64], [5.75, 3.33, 27.01], [7.68, 4.43, 27.79], [7.69, 4.42, 30.15], [5.75, 5.54, 30.91], [5.77, 3.33, 6.73], [3.85, 6.66, 8.22], [5.77, 7.76, 8.98], [5.77, 7.76, 11.33], [3.85, 8.87, 12.11], [3.84, 8.87, 14.45], [3.84, 6.65, 15.24], [3.84, 6.65, 17.59], [5.76, 7.76, 18.37], [5.76, 7.76, 20.73], [3.84, 8.87, 21.51], [3.84, 8.87, 23.86], [3.84, 6.65, 24.64], [3.84, 6.65, 27.01], [5.75, 7.77, 27.79], [5.74, 7.78, 30.16], [3.85, 8.95, 31.0], [3.85, 6.66, 6.73], [8.61, 2.19, 44.47], [4.29, 9.67, 44.47], [1.41, 9.67, 44.47], [5.74, 2.19, 42.36], [8.62, 0.52, 42.24], [-0.02, 8.84, 42.24], [8.62, 2.18, 40.0], [4.3, 9.67, 40.0], [1.42, 9.67, 40.0], [5.74, 2.19, 37.84], [8.66, 0.55, 37.73], [-0.03, 8.84, 37.75], [8.58, 2.19, 35.43], [4.29, 9.65, 35.44], [1.44, 9.68, 35.52], [5.73, 2.15, 33.53], [8.65, 0.53, 33.05], [-0.02, 8.83, 33.35], [2.85, 2.19, 44.47], [-1.47, 9.67, 44.47], [-4.35, 9.67, 44.47], [-0.02, 2.19, 42.36], [2.86, 0.52, 42.24], [5.74, 8.84, 42.24], [2.86, 2.18, 40.0], [-1.46, 9.67, 40.0], [-4.34, 9.67, 40.0], [-0.02, 2.18, 37.94], [2.82, 0.54, 37.73], [5.74, 8.87, 37.73], [2.87, 2.19, 35.44], [-1.49, 9.68, 35.51], [-4.34, 9.66, 35.43], [-0.05, 2.2, 33.88], [2.79, 0.56, 33.03], [5.74, 8.88, 33.03], [5.73, 7.18, 44.47], [7.17, 4.68, 44.47], [4.29, 4.68, 44.47], [2.86, 7.18, 42.36], [5.74, 5.51, 42.24], [2.86, 3.85, 42.24], [5.74, 7.17, 40.0], [7.18, 4.68, 40.0], [4.3, 4.68, 40.0], [2.86, 7.18, 37.84], [5.73, 5.52, 37.74], [2.83, 3.83, 37.73], [5.74, 7.2, 35.5], [7.2, 4.67, 35.51], [4.28, 4.67, 35.5], [2.85, 7.18, 33.52], [5.75, 5.51, 33.32], [2.84, 3.82, 33.03], [-0.03, 7.18, 44.47], [1.41, 4.68, 44.47], [-1.47, 4.68, 44.47], [-2.9, 7.18, 42.36], [-0.02, 5.51, 42.24], [8.62, 3.85, 42.24], [-0.02, 7.17, 40.0], [1.42, 4.68, 40.0], [-1.46, 4.68, 40.0], [-2.9, 7.17, 37.84], [-0.02, 5.46, 37.73], [8.66, 3.83, 37.73], [-0.02, 7.15, 35.52], [1.43, 4.7, 35.43], [-1.49, 4.71, 35.43], [-2.89, 7.2, 33.52], [-0.02, 5.49, 33.04], [8.61, 3.85, 33.03]], "relaxed_positions_A": [[0.01, 0.0, 8.22], [1.93, 1.11, 8.98], [1.93, 1.11, 11.33], [0.01, 2.22, 12.11], [0.0, 2.22, 14.45], [0.0, 0.0, 15.24], [0.0, 0.0, 17.59], [1.92, 1.11, 18.37], [1.92, 1.11, 20.73], [0.0, 2.22, 21.51], [0.0, 2.22, 23.86], [0.0, 0.0, 24.64], [5.76, 9.97, 26.98], [1.93, 1.1, 27.71], [1.88, 1.12, 30.03], [-0.01, 2.21, 30.85], [0.01, 0.01, 6.73], [-1.91, 3.33, 8.22], [0.01, 4.44, 8.98], [0.01, 4.44, 11.33], [-1.91, 5.55, 12.11], [-1.92, 5.54, 14.45], [-1.92, 3.33, 15.24], [-1.92, 3.33, 17.59], [0.0, 4.43, 18.37], [0.0, 4.43, 20.73], [-1.92, 5.54, 21.51], [-1.92, 5.54, 23.86], [-1.92, 3.33, 24.64], [9.59, 3.33, 26.98], [-0.01, 4.44, 27.71], [-0.02, 4.4, 30.03], [-1.87, 5.47, 31.0], [-1.91, 3.33, 6.73], [-3.83, 6.66, 8.22], [-1.91, 7.76, 8.98], [-1.91, 7.76, 11.33], [-3.83, 8.87, 12.11], [-3.84, 8.87, 14.45], [-3.84, 6.65, 15.24], [-3.84, 6.65, 17.59], [-1.92, 7.76, 18.37], [-1.92, 7.76, 20.73], [-3.84, 8.87, 21.51], [-3.84, 8.87, 23.86], [-3.84, 6.65, 24.64], [7.67, 6.65, 27.01], [-1.94, 7.75, 27.84], [-1.96, 7.74, 30.22], [-3.88, 8.96, 31.0], [-3.83, 6.66, 6.73], [3.85, 0.0, 8.22], [5.77, 1.11, 8.98], [5.77, 1.11, 11.33], [3.85, 2.22, 12.11], [3.84, 2.22, 14.45], [-1.92, 9.98, 15.24], [-1.92, 9.98, 17.59], [5.76, 1.11, 18.37], [5.76, 1.11, 20.73], [3.84, 2.22, 21.51], [3.84, 2.22, 23.86], [3.84, 0.0, 24.64], [-1.9, 9.96, 27.01], [5.76, 1.13, 27.84], [5.75, 1.14, 30.23], [3.73, 2.19, 31.0], [3.85, 0.01, 6.73], [1.93, 3.33, 8.22], [3.85, 4.44, 8.98], [3.85, 4.44, 11.33], [1.93, 5.55, 12.11], [1.92, 5.54, 14.45], [1.92, 3.33, 15.24], [1.92, 3.33, 17.59], [3.84, 4.43, 18.37], [3.84, 4.43, 20.73], [1.92, 5.54, 21.51], [1.92, 5.54, 23.86], [1.92, 3.33, 24.64], [1.92, 3.33, 26.98], [3.83, 4.43, 27.8], [3.8, 4.42, 30.18], [1.83, 5.46, 31.0], [1.93, 3.33, 6.73], [0.01, 6.66, 8.22], [1.93, 7.76, 8.98], [1.93, 7.76, 11.33], [0.01, 8.87, 12.11], [0.0, 8.87, 14.45], [0.0, 6.65, 15.24], [0.0, 6.65, 17.59], [1.92, 7.76, 18.37], [1.92, 7.76, 20.73], [0.0, 8.87, 21.51], [0.0, 8.87, 23.86], [0.0, 6.65, 24.64], [-0.0, 6.67, 27.01], [1.93, 7.75, 27.84], [1.93, 7.74, 30.23], [-0.02, 8.87, 30.94], [0.01, 6.66, 6.73], [7.69, 0.0, 8.22], [9.61, 1.11, 8.98], [9.61, 1.11, 11.33], [7.69, 2.22, 12.11], [7.68, 2.22, 14.45], [7.68, 0.0, 15.24], [7.68, 0.0, 17.59], [9.6, 1.11, 18.37], [9.6, 1.11, 20.73], [7.68, 2.22, 21.51], [7.68, 2.22, 23.86], [7.68, 0.0, 24.64], [1.9, 9.96, 27.01], [9.59, 1.1, 27.72], [9.62, 1.12, 30.04], [7.76, 2.19, 31.0], [7.69, 0.01, 6.73], [5.77, 3.33, 8.22], [7.69, 4.44, 8.98], [7.69, 4.44, 11.33], [5.77, 5.55, 12.11], [5.76, 5.54, 14.45], [5.76, 3.33, 15.24], [5.76, 3.33, 17.59], [7.68, 4.43, 18.37], [7.68, 4.43, 20.73], [5.76, 5.54, 21.51], [5.76, 5.54, 23.86], [5.76, 3.33, 24.64], [5.76, 3.33, 27.01], [7.68, 4.43, 27.8], [7.69, 4.42, 30.17], [5.74, 5.54, 30.92], [5.77, 3.33, 6.73], [3.85, 6.66, 8.22], [5.77, 7.76, 8.98], [5.77, 7.76, 11.33], [3.85, 8.87, 12.11], [3.84, 8.87, 14.45], [3.84, 6.65, 15.24], [3.84, 6.65, 17.59], [5.76, 7.76, 18.37], [5.76, 7.76, 20.73], [3.84, 8.87, 21.51], [3.84, 8.87, 23.86], [3.84, 6.65, 24.64], [3.84, 6.65, 27.01], [5.76, 7.77, 27.8], [5.75, 7.78, 30.18], [3.85, 8.96, 31.0], [3.85, 6.66, 6.73], [8.61, 2.19, 44.45], [4.29, 9.68, 44.45], [1.41, 9.68, 44.45], [5.74, 2.19, 42.34], [8.62, 0.53, 42.22], [-0.02, 8.85, 42.22], [8.62, 2.19, 39.98], [4.3, 9.67, 39.98], [1.42, 9.67, 39.98], [5.74, 2.19, 37.84], [8.66, 0.54, 37.71], [-0.04, 8.85, 37.72], [8.59, 2.19, 35.43], [4.29, 9.65, 35.42], [1.45, 9.68, 35.5], [5.73, 2.16, 33.51], [8.67, 0.55, 33.06], [-0.01, 8.84, 33.35], [2.85, 2.19, 44.45], [-1.47, 9.68, 44.45], [-4.35, 9.68, 44.45], [-0.02, 2.19, 42.34], [2.86, 0.53, 42.22], [5.74, 8.85, 42.22], [2.86, 2.19, 39.98], [-1.46, 9.67, 39.98], [-4.34, 9.67, 39.98], [-0.02, 2.19, 37.91], [2.84, 0.54, 37.71], [5.73, 8.88, 37.71], [2.88, 2.19, 35.43], [-1.49, 9.69, 35.49], [-4.34, 9.65, 35.43], [-0.04, 2.2, 33.87], [2.79, 0.57, 33.05], [5.74, 8.89, 33.04], [5.73, 7.18, 44.45], [7.17, 4.69, 44.45], [4.29, 4.69, 44.45], [2.86, 7.18, 42.34], [5.74, 5.52, 42.22], [2.86, 3.86, 42.22], [5.74, 7.18, 39.98], [7.18, 4.68, 39.98], [4.3, 4.68, 39.98], [2.85, 7.18, 37.83], [5.75, 5.51, 37.72], [2.82, 3.84, 37.71], [5.74, 7.21, 35.49], [7.2, 4.67, 35.5], [4.27, 4.67, 35.49], [2.86, 7.19, 33.5], [5.76, 5.51, 33.33], [2.83, 3.83, 33.04], [-0.03, 7.18, 44.45], [1.41, 4.69, 44.45], [-1.47, 4.69, 44.45], [-2.9, 7.18, 42.34], [-0.02, 5.52, 42.22], [8.62, 3.86, 42.22], [-0.02, 7.18, 39.98], [1.42, 4.68, 39.98], [-1.46, 4.68, 39.98], [-2.9, 7.17, 37.83], [-0.01, 5.47, 37.71], [8.64, 3.84, 37.71], [-0.02, 7.15, 35.5], [1.43, 4.71, 35.42], [-1.48, 4.71, 35.42], [-2.89, 7.2, 33.5], [-0.02, 5.47, 33.05], [8.61, 3.85, 33.04]], "largest_force_eV_per_A": 0.023}, "notes_on_the_results": {"warnings": ["Alone, the slab of Si has states deep in its gap, as a face that isn't fully reconstructed does. Its bare levels, the dipole and the work may therefore be far from a real surface's, and so may the line-up where the crystals hardly bond."]}, "run_times": ["structure search with the learned potential PET-MAD and D3 (225 atoms): 528 s on 16 vCPUs (AMD EPYC).", "r²SCAN+rVV10 potentials and edges of a bulk crystal in our DFT code (2 atoms): 5 s on 16 vCPUs (Intel Xeon).", "HSE06 band edges of a bulk crystal in our DFT code (2 atoms): 6 s on 16 vCPUs (Intel Xeon).", "r²SCAN+rVV10 relaxation of a slab in our DFT code, 5 runs (72 to 225 atoms): 52 to 547 s each on 16 vCPUs (AMD EPYC).", "r²SCAN+rVV10 single point of a slab in our DFT code, 2 runs (225 atoms): 295 to 299 s each on 60 vCPUs (Intel Xeon).", "r²SCAN+rVV10 single point of a slab in our DFT code, 3 runs (72 to 153 atoms): 97 to 237 s each on 16 vCPUs (AMD EPYC)."]}